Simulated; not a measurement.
{"capacitor": "A film of wurtzite GaN (0001), 8 cation planes thick, at the polar bulk's lattice, between Ti-ended TiN(111) electrodes", "model": "It's a periodic stack at 0 K, which starts as one domain with abrupt, coherent interfaces, though the search may move their outermost anions. One slab of the electrode joins the film's top to the next image's bottom, which shorts the capacitor. The cell's area is 8.8 Å², each plane has 1 of the film's cations, and the electrodes are strained onto it. Unless a change is named, the film starts stoichiometric, in whole bilayers. Polarisation is counted from the flat, layered form's, so it points to the metal-polar face.", "method": "Plane-wave PAW DFT in VASP 6.6.1 at 520 eV, with 16 irreducible k-points, Gaussian smearing of 0.15 eV and no spin. For each face the learned potential PET-MAD proposed structures, from a basin-hopping search of the registry and the outermost atoms' places, at one orientation of the electrode. Where it found several low ones, they were ranked by three DFT steps each, in a film of 6 cation planes whose middle was held as in the bulk. The whole stack's atoms and its third cell vector were then relaxed in r²SCAN+rVV10, with PET-MAD proposing the steps. Every other method is a single point on that structure. A barrier is the distance from the Fermi level to the film's band edge, extrapolated to its outermost cations along the straight line of the electrostatic potential at its middle's atoms, whose slope is the field. In a polar (001) fluorite that line is fitted with a tail from each face, which falls to 31% a plane, so its field is the one that the middle would have without the faces' distortions. r²SCAN+rVV10's edges are those of a crystal that repeats the film's middle, on a Γ-centred mesh and without spin–orbit coupling. Each other method's edges are those, moved by its difference from r²SCAN+rVV10 in the bulk. r²SCAN+rVV10, PBEsol, LDA and RPBE, whose gaps are too small, are each self-consistent in the whole stack. The values with HSE06's edges keep r²SCAN+rVV10's potential and Fermi level in the stack. Here HSE06 is also self-consistent in the whole stack, electrode included, on a coarser mesh of 5 irreducible k-points. Its difference from r²SCAN+rVV10 on that mesh is added to r²SCAN+rVV10's values on the usual one. A hybrid isn't reliable in metals, so neither HSE06 value is a reference for the other. As a second code, Quantum ESPRESSO 7.5 repeats PBEsol on the same structure and k-points, with PseudoDojo's norm-conserving pseudopotentials at 84 Ry.", "known_errors": "These ideal interfaces miss our marks against measured ones, which are rough, oxidised and full of defects. Our 52 barriers with HSE06's edges are a mean of 0.6 eV (28%) off, counting three that we couldn't calculate as wholly wrong, and their changes between electrodes 0.47 eV (94%), with 71% of signs right. In GaN the Fermi level always came out too near the valence band, by up to 1.2 eV. In our own tests, HSE06 in the whole stack differed from its edges alone by a mean of 0.15 eV, and by up to 0.7 (25%). An electrode twice as thick moved two stacks' barriers by up to 0.07 eV (3%), and Quantum ESPRESSO matched VASP's PBEsol barriers to a mean of 0.01 eV (under 1%). Faces of nearly the same energy can have very different barriers, and the search can miss a lower one. Between HfO₂, Hf₀.₅Zr₀.₅O₂ and ZrO₂ on one electrode, beyond the usual shift between those films, 30% of the barriers differed by over 0.25 eV (14% of their mean), and the worst by 2.5 eV, which can reverse the change on switching. So such a difference may come from the face that was found, and not from the film or electrode.", "numerical_checks": "The relaxation took 4 DFT points, and left a largest force of 0.026 eV/Å. A single point with spin ended with no moment over 0.05 µB. A finer k-mesh moves PBEsol's barriers by up to 0.008 eV (0.4% of its gap), and the voltage across the film from 0.595 to 0.590 V (by 1%).", "doubts": ["The electrode is strained by up to 6.6%.", "Some of these results are doubtful; see the notes after them."], "the_film's_bulk": {"lattice": "stress-free", "atoms_in_its_cell": 4, "that_cell's_r²SCAN+rVV10_edges_A": [3.181, 3.181, 5.181], "angles_deg": [90.0, 90.0, 120.0], "gaps_eV": {"r²SCAN+rVV10": 2.32, "PBEsol": 1.91, "LDA": 1.96, "RPBE": 2.01, "TASK": 3.0, "HSE06": 3.25}, "the_polar_phase's_r²SCAN+rVV10_polarisation_across_the_film_uC_per_cm2": 133.9, "its_PBEsol_optical_permittivity": 5.9}, "the_electrodes": {"crystal": "rock-salt TiN", "face": "Ti-ended TiN(111)", "r²SCAN+rVV10_bulk_a_b_c_A": [4.222, 4.222, 4.222], "principal_strains_to_fit_the_film_percent": [6.6, 6.6], "atomic_planes": 7, "atoms_in_its_first_plane": {"Ti": 1}}, "outcome_polarised_upwards": "It stays polar, with 101% of the bulk's polarisation across its middle.", "barriers_at_the_bottom_and_top_eV": {"HSE06's edges on r²SCAN+rVV10's line-up": {"for_electrons": [0.34, 1.14], "for_holes": [2.9, 2.11]}, "r²SCAN+rVV10": {"for_electrons": [-0.03, 0.76], "for_holes": [2.34, 1.54]}, "PBEsol": {"for_electrons": [-0.1, 0.49], "for_holes": [2.0, 1.41]}, "LDA": {"for_electrons": [-0.04, 0.55], "for_holes": [2.0, 1.41]}, "RPBE": {"for_electrons": [-0.09, 0.58], "for_holes": [2.1, 1.43]}, "HSE06 in the whole stack": {"for_electrons": [0.15, 1.11], "for_holes": [3.09, 2.14]}, "PBEsol in Quantum ESPRESSO": {"for_electrons": [-0.1, 0.46], "for_holes": [2.02, 1.46]}}, "upward_field_in_the_film_MV_per_cm": {"HSE06 in the whole stack": 5.3}, "barriers_on_the_coarser_mesh_eV": {"r²SCAN+rVV10": {"for_electrons": [-0.08, 0.81], "for_holes": [2.39, 1.5]}, "HSE06": {"for_electrons": [0.1, 1.15], "for_holes": [3.14, 2.09]}}, "notes_on_the_results": {"doubts": ["In this stack, in r²SCAN+rVV10 a band edge at a face is past the Fermi level, so carriers have spilled into the film. "]}, "run_times": ["search for an interface's structure with the learned potential PET-MAD, 2 runs (15 atoms): 65 to 83 s each on 32 vCPUs (AMD EPYC).", "first relaxation of a capacitor with the learned potential PET-MAD, 4 runs (19 to 23 atoms): 10 to 15 s each on 8 vCPUs (AMD EPYC, Intel Xeon).", "PBEsol single points of a capacitor, and of a crystal that repeats its film's middle, in Quantum ESPRESSO (23 atoms): 140 s on 32 vCPUs (Intel Xeon)."]}